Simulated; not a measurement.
{"formula": "La6MgSn2S14", "space_group": "P3", "property": "dielectric response", "method": {"name": "r²SCAN perturbation theory, at 0 K", "program": "dft", "known_error": "In our tests against measurements, in r²SCAN, electronic permittivities of main-group and closed-shell compounds were typically 4% too high (65 crystals), and static ones under 20 were 4% off (85, mostly measured at room temperature)."}, "notes": ["The indices and the reflectance, at normal incidence, hold well below the gap and above the vibrations, and the polarisability is by Clausius and Mossotti's relation. A single permittivity is a mean over directions, and the single index and the reflectance follow from the mean electronic permittivity. The principal indices are listed lowest first, and the birefringence is their spread.", "Tensors have x along a and y in the plane of a and b, and a Born tensor is that of the atom at its site's listed position, with a row for each direction of the field. An element's sites are numbered in the structure's order.", "The listed frequencies are harmonic, at Γ and transverse, with each degenerate set given once. Stability away from Γ wasn't calculated.", "The static permittivity is for a cell that keeps its shape, so it leaves out any part from a piezoelectric strain.", "The values leave out spin–orbit coupling.", "The remaining notes are on the crystal's structure and ground state.", "The gap in r²SCAN is typically 20 to 30% too narrow, by our tests."], "caution": "Some of these results are doubtful; see the notes after them.", "structure": {"cell": {"a": 10.38, "c": 6.04}, "sites": [["La", "3d", 0.1323, 0.3577, 0], ["La", "3d", 0.356, 0.2226, 0.4949], ["Mg", "1a", 0, 0, 0.7741], ["Sn", "1b", "1/3", "2/3", 0.4249], ["Sn", "1c", "2/3", "1/3", 0.9164], ["S", "1b", "1/3", "2/3", 0.8137], ["S", "1c", "2/3", "1/3", 0.3061], ["S", "3d", 0.0928, 0.5782, 0.2589], ["S", "3d", 0.0944, 0.2452, 0.5405], ["S", "3d", 0.2456, 0.1537, 0.0111], ["S", "3d", 0.5164, 0.0923, 0.7523]], "relaxed_in": "r²SCAN", "starting_structure": "a guess, made by putting other elements into another crystal's structure, and relaxing or resizing it with learned potentials"}, "values": {"static_permittivity": 17.7, "electronic_permittivity": 6.45, "ionic_permittivity": 11.3, "refractive_index": 2.54, "principal_refractive_indices": [2.533, 2.533, 2.553], "birefringence": 0.02, "reflectance_below_the_gap": 0.189, "electronic_polarisability_Å3_per_formula_unit": 86.8, "static_permittivity_tensor": [[15.4, 0, 0], [0, 15.4, 0], [0, 0, 22.4]], "electronic_permittivity_tensor": [[6.42, 0, 0], [0, 6.42, 0], [0, 0, 6.52]], "born_charges_e": [{"site": "La1", "mean": 4.22, "tensor": [[3.96, -0.09, 0.35], [0.03, 4.88, 0.62], [0.19, 0.23, 3.82]]}, {"site": "La2", "mean": 4.25, "tensor": [[4.63, 0.33, 0.52], [0.46, 4.2, -0.13], [-0.09, -0.33, 3.93]]}, {"site": "Mg", "mean": 2.06, "tensor": [[2.13, -0.05, 0], [0.05, 2.13, 0], [0, 0, 1.92]]}, {"site": "Sn1", "mean": 3.22, "tensor": [[3.04, 0.14, 0], [-0.14, 3.04, 0], [0, 0, 3.58]]}, {"site": "Sn2", "mean": 3.2, "tensor": [[3.02, 0.15, 0], [-0.15, 3.02, 0], [0, 0, 3.57]]}, {"site": "S1", "mean": -2.17, "tensor": [[-2.01, -0.04, 0], [0.04, -2.01, 0], [0, 0, -2.5]]}, {"site": "S2", "mean": -2.23, "tensor": [[-2.03, -0.07, 0], [0.07, -2.03, 0], [0, 0, -2.63]]}, {"site": "S3", "mean": -2.25, "tensor": [[-2.61, 0.19, 0.22], [0.24, -2.29, -0.15], [0.38, -0.1, -1.86]]}, {"site": "S4", "mean": -2.67, "tensor": [[-3.42, -0.14, 0.05], [-0.29, -1.9, 0.1], [0.02, 0.12, -2.69]]}, {"site": "S5", "mean": -2.7, "tensor": [[-2.52, 0.85, -0.25], [0.69, -2.84, -0.29], [-0.32, -0.25, -2.75]]}, {"site": "S6", "mean": -2.2, "tensor": [[-2.52, -0.26, 0.25], [-0.18, -2.32, 0.11], [0.25, 0.25, -1.77]]}], "infrared_active_frequencies_cm-1": [49, 68, 73, 78, 79, 86, 91, 95, 100, 110, 112, 114, 126, 134, 134, 154, 158, 161, 174, 178, 179, 181, 183, 194, 197, 201, 203, 213, 217, 231, 233, 236, 238, 248, 257, 263, 282, 303, 343, 343, 345, 354, 392, 395], "permittivity_that_each_adds": [0.82, 0.0, 0.03, 0.21, 0.0, 0.24, 0.13, 0.0, 1.07, 0.02, 0.0, 1.02, 0.63, 0.73, 0.18, 0.41, 0.0, 1.49, 0.06, 0.16, 0.22, 0.03, 0.32, 0.38, 0.12, 0.01, 0.21, 0.21, 0.44, 1.34, 0.07, 0.01, 0.01, 0.0, 0.11, 0.0, 0.0, 0.33, 0.17, 0.0, 0.0, 0.0, 0.04, 0.04], "other_optical_frequencies_cm-1": [], "highest_polar_longitudinal_frequency_cm-1": 404}, "ground_state": {"method": "r²SCAN", "program": "dft", "energy_above_hull_meV_per_atom": 0, "magnetic_order": "none"}, "notes_on_the_results": {"notes": ["The k-mesh may be coarse for the vibrations. It wasn't refined further, since a small error in their forces would change the static permittivity by under 4%.", "Of the 11.3 that the ions add to the mean permittivity, 1.49 comes from the vibration at 161 cm⁻¹ (kinetic energy 83% S and 15% La), 1.34 from that at 231 cm⁻¹ (82% S and 13% Mg) and 1.07 from that at 100 cm⁻¹ (52% S, 27% La and 10% Mg). The lowest vibration that adds 0.1 or more is at 49 cm⁻¹ (82% La and 17% S), and adds 0.82. The polar vibrations' mean frequency, weighted by what each adds and taken over inverse squares, is 113 cm⁻¹.", "The lowest optical vibration's kinetic energy is 82% La and 17% S, and the highest one's 82% S and 18% Sn."]}, "run_times": {"this_property": ["r²SCAN DFPT Γ-point phonons, permittivity and Born charges with their ground state (23 atoms, 36 k-points, further k-points of its own for the field's response): 2.6 min on 16 vCPUs (Intel Xeon)."]}}